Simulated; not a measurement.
{"title": "N dissolved in NiAl, between its sites and at its vacancies", "series": ["Light impurities in NiAl, at Al vacancies", "Light impurities in NiAl, at Ni vacancies", "Light impurities in NiAl, between the sites", "N in intermetallic compounds, at vacancies", "N in intermetallic compounds, between the sites"], "method": "Plane-wave PAW DFT in VASP 6.6.1, in a neutral periodic cell of the ideal crystal, of fixed size, with no spin–orbit coupling. The supercells have no spin, though PBEsol tested the guest's main structures for a moment. The learned potentials PET-OMat-S 1.0 and PET-MAD-S 1.6 proposed structures and shaped the optimiser's steps, and give none of the values. r²SCAN relaxed them with quicker settings: a coarse 2×2×2 k-mesh, a smearing of 0.2 eV, a cutoff of 400 eV, and softer PAW datasets, some with fewer semicore shells. Those also gave the guest's force constants, by central differences with the host held still. Its final energies are single points at 500 eV, with the recommended or harder datasets, on a 5×5×5 mesh in the coarse mesh's density (Harris's energy), extrapolated from a smearing of 0.1 eV to none. For those each structure was given any symmetry that it had within 0.1 Å, and stretched to those datasets' lattice, which was relaxed at 800 eV. r²SCAN+rVV10, PBEsol and RPBE gave single points at those structures on the coarse mesh, stretched to each one's own lattice (for r²SCAN+rVV10 only to first order, by the pressure), and take r²SCAN's correction for the mesh and its force constants. Each relaxed its own gases and elements.", "search": "Each potential relaxed the guest from starts all over the crystal and within 2.8 Å of each vacancy, and shook the lowest forms. Forms with a neighbour of another element in the vacancy, and the guest at that neighbour's site, were also sought. r²SCAN screened the unlike low ones by single points, and relaxed the likeliest. A lower form can be missed, and the guest meets no other defect or guest. Twenty random cases were searched again, harder and from another seed but with the same potentials. They gave no lower interstitial, and one trap that was 0.04 eV lower. ", "definitions": "A solution energy is that of putting one guest atom in the crystal, in the lowest form found, and is positive where that costs energy. It's static unless it has the zero-point energies, of the guest and the gas alone. At a vacancy the guest may take the empty site or lie beside it, and the removed atom joins its own pure element (face-centred cubic Al; face-centred cubic Ni), so those energies are lower in a crystal that is poor in that element, and the sites are not for one equilibrium. A binding energy is that gained when an interstitial guest meets a vacancy that is already there. A solubility is the guests per host atom in equilibrium with 1 bar of each named gas, for an ideal gas and guests that don't meet. Above about −2 it only says how far the guest's activity must fall for the solution to be dilute, and any compound that the guest forms with the host would cap it. Values at a temperature count the guest's own harmonic vibrations and its equivalent places, but not the host's vibrations, expansion, melting or changes of phase, which can be worth a decade or two. A relaxation volume is the defect's swelling of the crystal at a fixed shape: the rise in the cell's pressure times its volume, over the bulk modulus for an even scaling of the perfect crystal. A free crystal's can differ much where the crystal is anisotropic or its atoms shift under pressure, and a small one even in sign. The strain energy is roughly what the even swelling would release, and hasn't been taken off.", "known_errors": "We found no sound measurement for this sort of guest and host, so these values are unchecked. In tests, a still finer mesh moved solution and binding energies by up to 0.07 eV (6%) in eight cases, harder datasets at 600 eV by up to 0.04 eV (1%) in six, and a self-consistent density moved five solution energies by up to 0.03 eV (1%). Seventeen metals' vacancies were within 3% of a second program's. The fine mesh's own correction can be 0.6 eV (20 to 60%), so the other methods, which borrow it, aren't wholly independent. The cell's size wasn't tested. Relaxation volumes come from the coarse mesh, and were up to 12% off for five interstitials, and probably about 20% for copper's vacancy, though one doubtful test gave 50%.", "host": {"name": "NiAl", "structure": "CsCl type", "space_group": "Pm-3m (221)", "r²SCAN lattice constants, Å": [2.862, 2.862, 2.862], "r²SCAN bulk modulus, under a uniform stretch with no relaxation, GPa": 180, "supercell": "108 sites, about 12 Å or more from their images", "formation energy, eV per atom": {"r²SCAN": -0.69, "r²SCAN+rVV10": -0.69, "PBEsol": -0.68, "RPBE": -0.64}, "r²SCAN mean Bader charges, e": {"Ni": -1.88, "Al": 1.88}}, "forms": {"as an interstitial": {"solution energy, eV": {"from N₂ gas": {"static": {"r²SCAN": 1.5, "r²SCAN+rVV10": 1.39, "PBEsol": 1.29, "RPBE": 1.85}, "with zero-point energies": {"r²SCAN": 1.53, "r²SCAN+rVV10": 1.42, "PBEsol": 1.31, "RPBE": 1.87}}, "from NH₃, leaving H₂": {"static": {"r²SCAN": 2.5, "r²SCAN+rVV10": 2.39, "PBEsol": 2.52, "RPBE": 2.67}, "with zero-point energies": {"r²SCAN": 2.08, "r²SCAN+rVV10": 1.97, "PBEsol": 2.11, "RPBE": 2.26}}}, "agreement": "r²SCAN, r²SCAN+rVV10, PBEsol and RPBE put the static solution energy from N₂ gas from 1.29 to 1.85 eV, a spread of 37% of r²SCAN's value.", "log₁₀ of the solubility in this form": {"under N₂": {"100 °C": {"r²SCAN": -24.6, "r²SCAN+rVV10": -23.2, "PBEsol": -21.7, "RPBE": -29.3}, "400 °C": {"r²SCAN": -15.5, "r²SCAN+rVV10": -14.7, "PBEsol": -13.9, "RPBE": -18.1}, "800 °C": {"r²SCAN": -11.2, "r²SCAN+rVV10": -10.7, "PBEsol": -10.2, "RPBE": -12.8}}, "under NH₃ and H₂": {"100 °C": {"r²SCAN": -27.9, "r²SCAN+rVV10": -26.5, "PBEsol": -28.3, "RPBE": -30.4}, "400 °C": {"r²SCAN": -14.8, "r²SCAN+rVV10": -14.0, "PBEsol": -15.0, "RPBE": -16.1}, "800 °C": {"r²SCAN": -8.4, "r²SCAN+rVV10": -7.9, "PBEsol": -8.6, "RPBE": -9.3}}}, "r²SCAN's lowest form": {"form": "The guest lies 1.43 Å from the nearest site, which is one of Ni.", "guest's nearest atoms' distances, Å": {"Ni": [1.85, 1.85], "Al": [1.98, 1.98, 1.98, 1.98]}, "guest's Bader charge, e": -2.19, "guest's Bader volume, Å³": 11.5, "quanta of the guest's vibrations, meV": [54, 54, 92], "relaxation volume, Å³": 8.8, "strain energy of the fixed cell, eV": 0.03, "atoms around the guest (x y z from it, Å)": "Ni 0.00 0.00 1.85; Ni 0.00 0.00 -1.85; Al -1.40 -1.40 0.00; Al 1.40 1.40 0.00; Al -1.40 1.40 0.00; Al 1.40 -1.40 0.00; Ni -2.90 0.00 -1.44; Ni 0.00 -2.90 -1.44; Ni -2.90 0.00 1.44; Ni 0.00 -2.90 1.44; Ni 2.90 0.00 -1.44; Ni 0.00 2.90 -1.44; Ni 2.90 0.00 1.44; Ni 0.00 2.90 1.44"}, "other low forms": [{"static energy over that form, eV": {"r²SCAN": 0.1, "r²SCAN+rVV10": 0.1, "PBEsol": 0.14, "RPBE": 0.07}, "in r²SCAN": {"form": "The guest lies 1.43 Å from the nearest site, which is one of Al.", "guest's nearest atoms' distances, Å": {"Al": [1.78, 1.78], "Ni": [2.01, 2.01, 2.01, 2.01]}, "guest's Bader charge, e": -1.83, "guest's Bader volume, Å³": 10.2, "quanta of the guest's vibrations, meV": [48, 48, 109], "relaxation volume, Å³": 9.5, "strain energy of the fixed cell, eV": 0.04, "atoms around the guest (x y z from it, Å)": "Al 0.00 1.78 0.00; Al 0.00 -1.78 0.00; Ni -1.42 0.00 1.42; Ni 1.42 0.00 -1.42; Ni 1.42 0.00 1.42; Ni -1.42 0.00 -1.42; Al 0.00 -1.47 2.88; Al -2.88 -1.47 0.00; Al 2.88 1.47 0.00; Al 0.00 1.47 -2.88; Al 2.88 -1.47 0.00; Al 0.00 -1.47 -2.88; Al 0.00 1.47 2.88; Al -2.88 1.47 0.00"}}]}, "at the Al vacancy": {"lone vacancy's formation energy, eV": {"r²SCAN": 2.31, "r²SCAN+rVV10": 2.35, "PBEsol": 2.21, "RPBE": 2.06}, "solution energy, with the making of the vacancy, eV": {"from N₂ gas": {"static": {"r²SCAN": 2.65, "r²SCAN+rVV10": 2.55, "PBEsol": 2.41, "RPBE": 2.85}, "with zero-point energies": {"r²SCAN": 2.67, "r²SCAN+rVV10": 2.58, "PBEsol": 2.44, "RPBE": 2.87}}, "from NH₃, leaving H₂": {"static": {"r²SCAN": 3.64, "r²SCAN+rVV10": 3.55, "PBEsol": 3.64, "RPBE": 3.66}, "with zero-point energies": {"r²SCAN": 3.22, "r²SCAN+rVV10": 3.13, "PBEsol": 3.23, "RPBE": 3.26}}}, "binding energy, eV": {"static": {"r²SCAN": 1.17, "r²SCAN+rVV10": 1.19, "PBEsol": 1.08, "RPBE": 1.06}, "with zero-point energies": {"r²SCAN": 1.17, "r²SCAN+rVV10": 1.19, "PBEsol": 1.08, "RPBE": 1.06}}, "agreement": "r²SCAN, r²SCAN+rVV10, PBEsol and RPBE put the static binding energy from 1.06 to 1.19 eV, a spread of 11% of r²SCAN's value.", "log₁₀ of the vacancies per host atom that would trap half of the guests": {"100 °C": {"r²SCAN": -16.0, "r²SCAN+rVV10": -16.3, "PBEsol": -14.9, "RPBE": -14.6}, "400 °C": {"r²SCAN": -8.9, "r²SCAN+rVV10": -9.1, "PBEsol": -8.4, "RPBE": -8.1}, "800 °C": {"r²SCAN": -5.6, "r²SCAN+rVV10": -5.7, "PBEsol": -5.3, "RPBE": -5.1}}, "the lone vacancy, in r²SCAN": "Its lowest form found isn't the plain one. Site with no atom of its own within 0.7 Å: Ni (2.5 Å from the emptied site). An atom of Ni (0.1 Å from the emptied site) stands on a site of Al.", "in r²SCAN": {"form": "The guest lies 1.25 Å from the nearest site, which is one of Ni. Site with no atom of its own within 0.7 Å: Ni (1.3 Å from the guest). An atom of Ni (1.9 Å from the guest) stands on a site of Al.", "guest's nearest atoms' distances, Å": {"Ni": [1.89, 1.91], "Al": [1.92, 1.92, 1.95]}, "guest's Bader charge, e": -1.94, "guest's Bader volume, Å³": 12.3, "quanta of the guest's vibrations, meV": [60, 66, 73], "relaxation volume, Å³": -1.6, "strain energy of the fixed cell, eV": 0.0, "atoms around the guest (x y z from it, Å)": "Ni 0.00 -1.89 0.00; Ni -1.35 -0.11 1.35; Al -1.38 -0.11 -1.33; Al 1.33 -0.11 1.38; Al 1.38 -0.13 -1.38; Ni 0.00 1.27 -2.95; Ni 2.95 1.27 0.00; Al -1.39 2.56 1.39; Ni -2.95 1.30 -0.05; Ni 0.05 1.30 2.95; Ni 0.00 -1.60 -2.87; Ni 2.87 -1.60 0.00; Ni -2.86 -1.63 -0.03; Ni 0.03 -1.63 2.86; Al 1.42 2.68 -1.42; Al 1.44 2.69 1.41; Al -1.41 2.69 -1.44"}}, "at the Ni vacancy": {"lone vacancy's formation energy, eV": {"r²SCAN": 1.12, "r²SCAN+rVV10": 1.15, "PBEsol": 1.15, "RPBE": 1.06}, "solution energy, with the making of the vacancy, eV": {"from N₂ gas": {"static": {"r²SCAN": 1.58, "r²SCAN+rVV10": 1.49, "PBEsol": 1.49, "RPBE": 1.95}, "with zero-point energies": {"r²SCAN": 1.6, "r²SCAN+rVV10": 1.51, "PBEsol": 1.51, "RPBE": 1.98}}, "from NH₃, leaving H₂": {"static": {"r²SCAN": 2.58, "r²SCAN+rVV10": 2.49, "PBEsol": 2.72, "RPBE": 2.77}, "with zero-point energies": {"r²SCAN": 2.15, "r²SCAN+rVV10": 2.07, "PBEsol": 2.3, "RPBE": 2.37}}}, "binding energy, eV": {"static": {"r²SCAN": 1.04, "r²SCAN+rVV10": 1.05, "PBEsol": 0.95, "RPBE": 0.96}, "with zero-point energies": {"r²SCAN": 1.04, "r²SCAN+rVV10": 1.06, "PBEsol": 0.95, "RPBE": 0.96}}, "agreement": "r²SCAN, r²SCAN+rVV10, PBEsol and RPBE put the static binding energy from 0.95 to 1.05 eV, a spread of 10% of r²SCAN's value.", "log₁₀ of the vacancies per host atom that would trap half of the guests": {"100 °C": {"r²SCAN": -14.6, "r²SCAN+rVV10": -14.9, "PBEsol": -13.4, "RPBE": -13.5}, "400 °C": {"r²SCAN": -8.3, "r²SCAN+rVV10": -8.4, "PBEsol": -7.7, "RPBE": -7.6}, "800 °C": {"r²SCAN": -5.3, "r²SCAN+rVV10": -5.4, "PBEsol": -5.0, "RPBE": -4.9}}, "in r²SCAN": {"form": "The guest lies 1.24 Å from the nearest site, which is one of Ni. Site with no atom of its own within 0.7 Å: Ni (1.2 Å from the guest).", "guest's nearest atoms' distances, Å": {"Ni": [1.92], "Al": [1.94, 1.94, 1.94, 1.94]}, "guest's Bader charge, e": -2.23, "guest's Bader volume, Å³": 13.5, "quanta of the guest's vibrations, meV": [58, 68, 68], "relaxation volume, Å³": 1.4, "strain energy of the fixed cell, eV": 0.0, "atoms around the guest (x y z from it, Å)": "Ni 0.00 0.00 1.92; Al -1.37 1.37 0.14; Al 1.37 -1.37 0.14; Al -1.37 -1.37 0.14; Al 1.37 1.37 0.14; Ni -2.95 0.00 -1.26; Ni 0.00 -2.95 -1.26; Ni 2.95 0.00 -1.26; Ni 0.00 2.95 -1.26; Ni 2.88 0.00 1.62; Ni 0.00 2.88 1.62; Ni -2.88 0.00 1.62; Ni 0.00 -2.88 1.62; Al -1.41 -1.41 -2.67; Al 1.41 1.41 -2.67; Al -1.41 1.41 -2.67; Al 1.41 -1.41 -2.67"}}}, "run_times": ["a perfect crystal, relaxed in r²SCAN in VASP, 4 runs (1 to 2 atoms): 49 to 99 s each on 32 vCPUs (AMD EPYC).", "a perfect crystal, relaxed in PBEsol in VASP, 3 runs (1 to 2 atoms): 27 to 43 s each on 32 vCPUs (AMD EPYC, Intel Xeon).", "a perfect crystal, relaxed in RPBE in VASP, 3 runs (1 to 2 atoms): 27 to 74 s each on 32 vCPUs (AMD EPYC, Intel Xeon).", "a perfect crystal, relaxed in r²SCAN+rVV10 in VASP, 3 runs (1 to 2 atoms): 52 to 110 s each on 32 vCPUs (AMD EPYC, Intel Xeon).", "a reference gas, relaxed in r²SCAN in VASP, with its vibrations, 3 runs (2 to 4 atoms): 197 to 542 s each on 16 vCPUs (AMD EPYC).", "a reference gas, relaxed in PBEsol in VASP, with its vibrations, 3 runs (2 to 4 atoms): 131 to 211 s each on 16 vCPUs (AMD EPYC).", "a reference gas, relaxed in RPBE in VASP, with its vibrations, 3 runs (2 to 4 atoms): 90 to 210 s each on 16 vCPUs (AMD EPYC).", "a reference gas, relaxed in r²SCAN+rVV10 in VASP, with its vibrations, 3 runs (2 to 4 atoms): 550 to 1,448 s each on 16 vCPUs (AMD EPYC).", "single points in r²SCAN and r²SCAN+rVV10 in VASP, with Bader charges by critic2, and r²SCAN's levels on the fine mesh, 8 runs (107 to 109 atoms): 1,374 to 3,750 s each on 32 vCPUs (AMD EPYC, Intel Xeon).", "a PBEsol single point in VASP, on the coarse mesh, 8 runs (107 to 109 atoms): 410 to 667 s each on 16 vCPUs (AMD EPYC, Intel Xeon).", "a RPBE single point in VASP, on the coarse mesh, 8 runs (107 to 109 atoms): 502 to 937 s each on 16 vCPUs (AMD EPYC, Intel Xeon).", "a search for forms and paths with the learned potential PET-OMat-S 1.0, which only proposes structures (109 atoms): 563 s on 8 vCPUs (AMD EPYC).", "a search for forms and paths with the learned potential PET-MAD-S 1.6, which only proposes structures (109 atoms): 822 s on 8 vCPUs (AMD EPYC).", "the choice of the next runs, with any further paths from the learned potential PET-OMat-S 1.0, 3 runs: 2 s each on 4 vCPUs (AMD EPYC).", "a r²SCAN single point in VASP, to screen a proposed structure, 10 runs (107 to 109 atoms): 501 to 1,357 s each on 16 vCPUs (AMD EPYC, Intel Xeon).", "a r²SCAN relaxation in VASP, with the guest's force constants, 6 runs (108 to 109 atoms): 1,302 to 2,884 s each on 32 vCPUs (AMD EPYC, Intel Xeon).", "a r²SCAN search for a saddle in VASP, with the guest's force constants and a descent to its ends (109 atoms): 2,593 s on 32 vCPUs (AMD EPYC).", "PBEsol single points in VASP, with and without spin, 4 runs (108 to 109 atoms): 1,026 to 2,894 s each on 16 vCPUs (AMD EPYC, Intel Xeon).", "a search for single sites' forms with the learned potential PET-MAD-S 1.6, which only proposes structures, 2 runs (107 atoms): 246 to 371 s each on 4 vCPUs (AMD EPYC).", "a search for single sites' forms with the learned potential PET-OMat-S 1.0, which only proposes structures, 2 runs (107 atoms): 236 to 317 s each on 4 vCPUs (AMD EPYC).", "a r²SCAN relaxation in VASP, 2 runs (107 atoms): 1,258 to 2,223 s each on 32 vCPUs (AMD EPYC).", "a search for the guest's forms at a vacancy with the learned potential PET-OMat-S 1.0, which only proposes structures, 4 runs (108 atoms): 98 to 174 s each on 8 vCPUs (AMD EPYC, Intel Xeon).", "a search for the guest's forms at a vacancy with the learned potential PET-MAD-S 1.6, which only proposes structures, 2 runs (108 atoms): 241 to 274 s each on 8 vCPUs (AMD EPYC)."]}